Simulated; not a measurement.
{"material": "R-3m TlBiS₂(10-14) on F-43m TiPtGe(110)", "family": "junctions of semiconductors and insulators", "design": {"substrate": "TiPtGe", "film": "TlBiS2", "fit": 1}, "method": "One abrupt interface between two stoichiometric slabs in vacuum, at 0 K, with the film strained to the substrate. Indices are on the axes of each space group's standard setting. Each crystal was relaxed beforehand in r²SCAN+rVV10 in VASP. The learned potential PET-MAD ranked its faces and endings, and with D3 chose the arrangement, and but for magnetic metals and some other magnets set the film's thinning and inner displacements and each slab's far face, which DFT holds as they are. r²SCAN+rVV10 in our DFT code (PAW, 480 eV, dipole correction) relaxed up to 6 Å on each side of the interface, and the same atoms of each slab alone, for up to three pairs of endings. The values are those of the pair with the highest work of separation less the cost of its two cuts, which is the potential's less what the bare slabs gain in DFT. Band edges are those of the unstrained bulk crystals in HSE06, plus any spin–orbit shift, lined up by the atoms' potentials in each slab's middle, and followed to the interface along any field there. The spin–orbit shifts of TlBiS₂ are HSE06's own, on that build. They're how far the whole zone's edges move, against the mean potential, when the coupling is turned on. The spin–orbit shifts of TiPtGe are from r²SCAN in VASP.", "check_against_measurements": {"summary": "The valence offsets were compared with published measurements on 103 pairs, whatever face was measured, and the conduction offsets on 40, many of them derived from measured gaps. They were 0.91 and 0.93 eV off (root mean square). Half of the valence offsets were within 0.38 eV, but 19 missed by over 1 eV, and the worst by 3.9 eV. Sorted afterwards, those with a face that is said to be made neutral by a partly filled plane, or with a warning of a field, did no better than predicting no change, and those with a gap of over 6 eV were about 1.2 eV off. The work and the dipole are unchecked. About a fifth of the library was added after this comparison: most of its magnets, ordered alloys and semimetals, every crystal of over 24 atoms, and those with Pr, Nd or a noble gas.", "properties": {"valence offset": {"bar": "missed, with a mean error in a change of 0.92 eV, against a bar of 0.35 and 1.76 for predicting no change", "least_change_taken_as_resolved": "0.95 eV"}, "conduction offset": {"bar": "missed, with a mean error in a change of 0.70 eV, against a bar of 0.35 and 1.42 for predicting no change", "least_change_taken_as_resolved": "0.95 eV"}}}, "known_limit": "Our DFT code often warns that a k-mesh, which is shifted off Γ, lacks the crystal's symmetry. For 107 bulk crystals with that warning, the HSE06 gaps were within 0.1 eV of VASP's. Its effect on the slabs is untested.", "warnings": ["Nothing tests how far the two crystals would react in time, or whether this interface could be grown. Other faces, endings or oxygen contents can give very different values."], "caution": "Some of these results are doubtful; see the notes after them.", "substrate": {"formula": "TiPtGe", "space_group": "F-43m", "lattice_lengths_A": [5.937, 5.937, 5.937], "face": "(110)", "cells_in_the_ending": 1, "outer_planes_before_relaxing": "TiPtGe, TiPtGe at 2.1 Å", "on_the_relaxed_bare_face": "each element's outermost atom lies at a depth of 0.0 Å for Ge, 0.1 Å for Ti and 0.2 Å for Pt", "hse06_gap_eV": 1.5, "r2scan_rvv10_gap_without_spin_orbit_coupling_eV": 1.1, "spin_orbit_coupling_included": true, "bare_ionisation_energy_eV": 4.76, "bare_electron_affinity_eV": 3.26}, "film": {"formula": "TlBiS2", "space_group": "R-3m", "lattice_lengths_A": [4.101, 4.101, 22.053], "face": "(10-14)", "cells_in_the_ending": 1, "outer_planes_before_relaxing": "TlBiS₂, TlBiS₂ at 3.1 Å", "on_the_relaxed_bare_face": "each element's outermost atom lies at a depth of 0.0 Å for Tl, 0.1 Å for S and 0.2 Å for Bi", "note": "The lattice lengths are the unstrained crystal's, and the bare levels the strained film's.", "hse06_gap_eV": 0.23, "r2scan_rvv10_gap_without_spin_orbit_coupling_eV": 0.58, "spin_orbit_coupling_included": true, "bare_ionisation_energy_eV": 4.62, "bare_electron_affinity_eV": 4.39}, "fit": "2 cells of TlBiS₂(10-14) on 3 of TiPtGe(110), with [1-210] along [1-10], in 74.8 Å² and 163 atoms; the film is strained by +2.4% and +1.8% in the plane and −0.4% along its normal", "values": {"valence_offset_eV": 0.3, "conduction_offset_eV": -0.97, "work_of_separation_J_per_m2": 1.76, "shortest_distance_across_A": 2.29, "interface_dipole_eV": 0.16, "alignment": "straddling (type I), with the lower conduction edge in TlBiS₂ and the higher valence edge in TlBiS₂"}, "standard_errors": {}, "definitions": {"valence_offset_eV": "The film's valence edge less the substrate's.", "conduction_offset_eV": "The film's conduction edge less the substrate's.", "work_of_separation_J_per_m2": "The energy to part the interface into two relaxed slabs, with the film still strained.", "shortest_distance_across_A": "The shortest distance between an atom of the substrate and one of the film.", "interface_dipole_eV": "How far joining raises the film's levels against the substrate's, from where a common vacuum level puts them."}, "search": ["the learned potential PET-MAD, with D3's dispersion, relaxed 32 placings, and has a work of separation of 1.89 J/m² for this one", "TiPtGe ends, before relaxing and in one cell of its face, in TiPtGe, TiPtGe at 2.1 Å", "TlBiS₂ ends, before relaxing and in one cell of its face, in TlBiS₂, TlBiS₂ at 3.1 Å"], "other_endings": [], "bonding": "shortest distance across 2.29 Å (S–Ti, the film's atom first); contacts within 1.17 times their covalent radii and 0.7 Å of both atoms' shortest: S–Ti 4.0 per nm² at 2.29–2.50 Å, S–Ge 2.7 per nm² at 2.37–2.43 Å, Bi–Pt 2.7 per nm² at 2.69–2.89 Å, Tl–Pt 1.3 per nm² at 2.86 Å", "structure": {"cell_A": [[4.198, 0.0, 0.0], [0.0, 17.811, 0.0], [0.0, 0.0, 60.48]], "symbols": "Ti Pt Ge Ti Pt Ge Ti Pt Ge Ti Pt Ge Ti Pt Ge Ti Pt Ge Ti Pt Ge Ti Pt Ge Ti Pt Ge Ti Pt Ge Ti Pt Ge Ti Pt Ge Ti Pt Ge Ti Pt Ge Ti Pt Ge Ti Pt Ge Ti Pt Ge Ti Pt Ge Ti Pt Ge Ti Pt Ge Ti Pt Ge Ti Pt Ge Ti Pt Ge Ti Pt Ge Ti Pt Ge Ti Pt Ge Ti Pt Ge Ti Pt Ge Ti Pt Ge Ti Pt Ge Ti Pt Ge Ti Pt Ge Ti Pt Ge S Tl Bi S S Tl Bi S S Tl Bi S S Tl Bi S S Tl Bi S S Tl Bi S S Tl Bi S S Tl Bi S S Tl Bi S S Tl Bi S S Tl Bi S S Tl Bi S S Tl Bi S S Tl Bi S S Tl Bi S S Tl Bi S", "substrate_atoms": 99, "positions_from_the_learned_potential_A": [[0.0, 17.79, 7.86], [2.1, 4.44, 7.94], [0.0, 2.99, 7.77], [2.1, 2.96, 9.89], [4.2, 1.47, 9.93], [2.1, 0.02, 9.93], [0.0, 0.0, 12.01], [2.1, 4.46, 12.0], [0.0, 2.97, 12.01], [2.1, 2.97, 14.1], [0.0, 1.48, 14.1], [2.1, 0.0, 14.1], [0.0, 0.0, 16.2], [2.1, 4.45, 16.2], [0.0, 2.97, 16.2], [2.1, 2.97, 18.29], [0.0, 1.48, 18.29], [2.1, 0.0, 18.29], [0.0, 0.0, 20.39], [2.1, 4.45, 20.39], [0.0, 2.97, 20.39], [2.1, 2.97, 22.49], [0.0, 1.48, 22.49], [2.1, 0.0, 22.49], [4.2, 0.0, 24.57], [2.1, 4.46, 24.57], [4.2, 2.98, 24.56], [2.1, 2.98, 26.63], [4.19, 1.5, 26.67], [2.1, 0.04, 26.64], [4.19, 0.06, 28.81], [2.09, 4.5, 28.68], [4.2, 3.08, 28.62], [0.0, 5.91, 7.86], [2.1, 10.37, 7.94], [0.0, 8.92, 7.77], [2.1, 8.89, 9.89], [4.2, 7.41, 9.93], [2.1, 5.96, 9.93], [0.0, 5.94, 12.01], [2.1, 10.4, 12.0], [0.0, 8.91, 12.01], [2.1, 8.91, 14.1], [0.0, 7.42, 14.1], [2.1, 5.94, 14.1], [0.0, 5.94, 16.2], [2.1, 10.39, 16.2], [0.0, 8.91, 16.2], [2.1, 8.91, 18.29], [0.0, 7.42, 18.29], [2.1, 5.94, 18.29], [0.0, 5.94, 20.39], [2.1, 10.39, 20.39], [0.0, 8.91, 20.39], [2.1, 8.91, 22.49], [0.0, 7.42, 22.49], [2.1, 5.94, 22.49], [4.2, 5.95, 24.59], [2.09, 10.38, 24.6], [4.2, 8.9, 24.59], [2.1, 8.91, 26.73], [4.19, 7.41, 26.68], [2.1, 5.97, 26.66], [4.19, 6.0, 29.0], [2.09, 10.43, 28.81], [4.19, 8.86, 28.79], [0.0, 11.85, 7.86], [2.1, 16.31, 7.94], [0.0, 14.86, 7.77], [2.1, 14.83, 9.89], [4.2, 13.35, 9.93], [2.1, 11.9, 9.93], [0.0, 11.88, 12.01], [2.1, 16.33, 12.0], [0.0, 14.85, 12.01], [2.1, 14.84, 14.1], [0.0, 13.36, 14.1], [2.1, 11.87, 14.1], [0.0, 11.87, 16.2], [2.1, 16.33, 16.2], [0.0, 14.84, 16.2], [2.1, 14.84, 18.29], [0.0, 13.36, 18.29], [2.1, 11.87, 18.29], [0.0, 11.87, 20.39], [2.1, 16.33, 20.39], [0.0, 14.84, 20.39], [2.1, 14.84, 22.49], [0.0, 13.36, 22.49], [2.1, 11.87, 22.49], [4.2, 11.87, 24.58], [2.09, 16.33, 24.58], [4.2, 14.85, 24.57], [2.09, 14.83, 26.66], [4.19, 13.35, 26.68], [2.09, 11.86, 26.68], [4.19, 11.85, 28.74], [2.09, 16.39, 28.67], [4.19, 15.0, 28.62], [2.07, 15.2, 52.61], [4.18, 12.51, 52.71], [4.17, 16.96, 52.49], [2.07, 10.2, 52.44], [4.17, 17.1, 49.91], [2.08, 14.6, 49.67], [2.07, 10.23, 49.78], [4.18, 12.11, 49.59], [2.07, 10.09, 46.79], [4.17, 16.47, 46.65], [4.17, 12.02, 46.65], [2.08, 13.96, 46.51], [4.17, 12.05, 43.81], [2.07, 9.53, 43.68], [2.07, 13.98, 43.67], [4.17, 15.92, 43.54], [2.07, 14.01, 40.84], [4.17, 11.48, 40.7], [4.17, 15.94, 40.7], [2.08, 8.98, 40.56], [4.17, 15.97, 37.86], [2.07, 13.44, 37.73], [2.07, 8.99, 37.73], [4.17, 10.93, 37.59], [2.1, 9.01, 34.98], [4.16, 15.38, 34.62], [4.16, 11.02, 34.85], [2.1, 12.9, 34.62], [4.18, 10.14, 32.2], [2.09, 8.11, 31.22], [2.09, 11.66, 31.4], [4.19, 13.5, 30.45], [2.07, 6.29, 52.61], [4.18, 3.6, 52.71], [4.17, 8.05, 52.49], [2.07, 1.3, 52.44], [4.17, 8.2, 49.91], [2.08, 5.7, 49.67], [2.07, 1.32, 49.78], [4.18, 3.21, 49.59], [2.07, 1.19, 46.79], [4.17, 7.57, 46.65], [4.17, 3.12, 46.65], [2.08, 5.06, 46.51], [4.17, 3.14, 43.81], [2.07, 0.62, 43.68], [2.07, 5.08, 43.67], [4.17, 7.02, 43.54], [2.07, 5.1, 40.84], [4.17, 2.58, 40.7], [4.17, 7.04, 40.7], [2.08, 0.07, 40.56], [4.17, 7.06, 37.86], [2.07, 4.54, 37.73], [2.07, 0.09, 37.73], [4.17, 2.03, 37.59], [2.12, 0.08, 34.97], [4.17, 6.69, 34.69], [4.06, 2.1, 34.94], [2.12, 3.94, 34.73], [0.0, 1.66, 30.53], [2.08, 16.14, 31.49], [2.09, 3.97, 31.31], [4.19, 5.69, 31.46]], "relaxed_positions_A": [[0.0, 17.79, 7.86], [2.1, 4.44, 7.94], [0.0, 2.99, 7.77], [2.1, 2.96, 9.89], [4.2, 1.47, 9.93], [2.1, 0.02, 9.93], [0.0, 0.0, 12.01], [2.1, 4.46, 12.0], [0.0, 2.97, 12.01], [2.1, 2.97, 14.1], [0.0, 1.48, 14.1], [2.1, 0.0, 14.1], [0.0, 0.0, 16.2], [2.1, 4.45, 16.2], [0.0, 2.97, 16.2], [2.1, 2.97, 18.29], [0.0, 1.48, 18.29], [2.1, 0.0, 18.29], [0.0, 0.0, 20.39], [2.1, 4.45, 20.39], [0.0, 2.97, 20.39], [2.1, 2.97, 22.49], [0.0, 1.48, 22.49], [2.1, 0.0, 22.49], [4.2, -0.01, 24.57], [2.1, 4.47, 24.57], [4.2, 2.99, 24.56], [2.1, 2.95, 26.62], [4.19, 1.49, 26.64], [2.1, 0.05, 26.63], [4.19, 0.07, 28.79], [2.09, 4.46, 28.67], [4.19, 3.04, 28.63], [0.0, 5.91, 7.86], [2.1, 10.37, 7.94], [0.0, 8.92, 7.77], [2.1, 8.89, 9.89], [4.2, 7.41, 9.93], [2.1, 5.96, 9.93], [0.0, 5.94, 12.01], [2.1, 10.4, 12.0], [0.0, 8.91, 12.01], [2.1, 8.91, 14.1], [0.0, 7.42, 14.1], [2.1, 5.94, 14.1], [0.0, 5.94, 16.2], [2.1, 10.39, 16.2], [0.0, 8.91, 16.2], [2.1, 8.91, 18.29], [0.0, 7.42, 18.29], [2.1, 5.94, 18.29], [0.0, 5.94, 20.39], [2.1, 10.39, 20.39], [0.0, 8.91, 20.39], [2.1, 8.91, 22.49], [0.0, 7.42, 22.49], [2.1, 5.94, 22.49], [4.2, 5.95, 24.61], [2.1, 10.39, 24.6], [4.2, 8.9, 24.61], [2.1, 8.89, 26.73], [4.19, 7.41, 26.73], [2.1, 5.96, 26.69], [4.19, 5.91, 28.99], [2.09, 10.5, 28.78], [4.19, 9.0, 28.71], [0.0, 11.85, 7.86], [2.1, 16.31, 7.94], [0.0, 14.86, 7.77], [2.1, 14.83, 9.89], [4.2, 13.35, 9.93], [2.1, 11.9, 9.93], [0.0, 11.88, 12.01], [2.1, 16.33, 12.0], [0.0, 14.85, 12.01], [2.1, 14.84, 14.1], [0.0, 13.36, 14.1], [2.1, 11.87, 14.1], [0.0, 11.87, 16.2], [2.1, 16.33, 16.2], [0.0, 14.84, 16.2], [2.1, 14.84, 18.29], [0.0, 13.36, 18.29], [2.1, 11.87, 18.29], [0.0, 11.87, 20.39], [2.1, 16.33, 20.39], [0.0, 14.84, 20.39], [2.1, 14.84, 22.49], [0.0, 13.36, 22.49], [2.1, 11.87, 22.49], [4.2, 11.87, 24.59], [2.1, 16.32, 24.58], [4.2, 14.84, 24.58], [2.1, 14.84, 26.69], [4.19, 13.37, 26.69], [2.1, 11.89, 26.67], [4.19, 11.92, 28.78], [2.09, 16.43, 28.67], [4.19, 15.01, 28.68], [2.08, 15.15, 52.6], [4.19, 12.46, 52.7], [4.19, 16.91, 52.49], [2.08, 10.16, 52.43], [4.18, 17.06, 49.9], [2.09, 14.55, 49.66], [2.09, 10.18, 49.77], [4.19, 12.06, 49.58], [2.09, 10.04, 46.78], [4.18, 16.42, 46.64], [4.18, 11.98, 46.64], [2.09, 13.92, 46.5], [4.19, 12.0, 43.8], [2.08, 9.48, 43.67], [2.08, 13.93, 43.67], [4.19, 15.87, 43.53], [2.09, 13.96, 40.83], [4.18, 11.44, 40.69], [4.18, 15.89, 40.69], [2.09, 8.93, 40.55], [4.19, 15.92, 37.86], [2.08, 13.39, 37.72], [2.08, 8.95, 37.72], [4.19, 10.89, 37.58], [2.12, 9.0, 34.96], [4.17, 15.35, 34.72], [4.16, 11.01, 34.86], [2.13, 12.91, 34.64], [4.19, 10.12, 32.21], [2.09, 8.15, 31.08], [2.09, 11.68, 31.41], [4.19, 13.54, 30.54], [2.08, 6.24, 52.6], [4.19, 3.55, 52.7], [4.19, 8.0, 52.49], [2.08, 1.25, 52.43], [4.18, 8.15, 49.9], [2.09, 5.65, 49.66], [2.09, 1.27, 49.77], [4.19, 3.16, 49.58], [2.09, 1.14, 46.78], [4.18, 7.52, 46.64], [4.18, 3.07, 46.64], [2.09, 5.01, 46.5], [4.19, 3.1, 43.8], [2.08, 0.57, 43.67], [2.08, 5.03, 43.67], [4.19, 6.97, 43.53], [2.09, 5.05, 40.83], [4.18, 2.53, 40.69], [4.18, 6.99, 40.69], [2.09, 0.02, 40.55], [4.19, 7.01, 37.86], [2.08, 4.49, 37.72], [2.08, 0.04, 37.72], [4.19, 1.98, 37.58], [2.15, 0.05, 34.94], [4.18, 6.68, 34.75], [4.07, 2.08, 34.93], [2.14, 3.93, 34.79], [-0.01, 1.55, 30.55], [2.09, 16.16, 31.52], [2.09, 4.08, 31.33], [4.19, 5.77, 31.49]], "largest_force_eV_per_A": 0.066}, "notes_on_the_results": {"warnings": ["Alone, the slab of TiPtGe has states deep in its gap, as a face that isn't fully reconstructed does. Its bare levels, the dipole and the work may therefore be far from a real surface's, and so may the line-up where the crystals hardly bond.", "Spin–orbit coupling may close or invert TlBiS₂'s gap, so its edges may be out by a few tenths of an eV.", "The joined cell has next to no gap in r²SCAN, so the offsets depend on how the states there are filled.", "The joined cell has rearranged, moving an atom of S in TlBiS₂ by 1.7 Å, and another search could end elsewhere.", "The comparison with measurements had no search of the whole zone, and took every spin–orbit shift from r²SCAN, so it doesn't test how the edges of TlBiS₂ are found here."]}, "run_times": ["structure search with the learned potential PET-MAD and D3 (163 atoms): 245 s on 16 vCPUs (AMD EPYC).", "r²SCAN+rVV10 potentials and edges of a bulk crystal in our DFT code, 2 runs (3 to 4 atoms): 5 to 7 s each on 16 vCPUs (AMD EPYC, Intel Xeon).", "HSE06 band edges of a bulk crystal in our DFT code, 2 runs (3 to 4 atoms): 8 to 9 s each on 16 vCPUs (AMD EPYC, Intel Xeon).", "r²SCAN+rVV10 relaxation of a slab in our DFT code, 3 runs (64 to 163 atoms): 316 to 917 s each on 16 vCPUs (Intel Xeon).", "r²SCAN+rVV10 single point of a slab in our DFT code (163 atoms): 311 s on 60 vCPUs (Intel Xeon).", "r²SCAN+rVV10 single point of a slab in our DFT code, 2 runs (64 to 99 atoms): 76 to 305 s each on 16 vCPUs (Intel Xeon).", "HSE06 band edges of TiPtGe, at listed points and over the zone, in our DFT code (3 atoms): 16 s on 16 vCPUs (Intel Xeon).", "HSE06 band edges of TlBiS₂, at listed points and over the zone, in our DFT code (4 atoms): 13 s on 16 vCPUs (AMD EPYC).", "HSE06 band edges of TlBiS₂ over the zone, without and with spin–orbit coupling, each started from r²SCAN, in our DFT code (4 atoms): 46 s on 16 vCPUs (Intel Xeon)."]}